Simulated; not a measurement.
{"series": "Light impurities in TiSi₂, at Ti vacancies", "what_changes": "the guest", "about": "These values are gathered from the members' own records, and the series may have further members that aren't given here. A pair of members is compared in the methods that have both. The methods disagree on it if two put it in opposite orders, each by more than any stated margin, and it's otherwise too close to tell if one is within that margin. Signs are counted likewise. A percentage is null where the mean size is within the margin. Agreement between methods doesn't show that they're right.", "quantities": [{"quantity": "the static solution energy from the guest's element, with the removed atom going to its own pure element, in eV", "methods_and_checks": ["Calculated in VASP, in an ideal crystal, at r²SCAN's structures, which began from learned potentials' searches. The other methods are single points. We found no sound measurement for this sort of guest and host, so these values are unchecked."], "members": [{"member": "H", "note": "The guest's element is taken as H₂ gas.", "r²SCAN": 4.46, "r²SCAN+rVV10": 4.51, "PBEsol": 4.26, "RPBE": 4.25}, {"member": "He", "note": "The guest's element is taken as He gas.", "r²SCAN": 5.4, "r²SCAN+rVV10": 5.45, "PBEsol": 5.24, "RPBE": 5.14}, {"member": "B", "note": "The guest's element is taken as α-rhombohedral B.", "r²SCAN": 4.46, "r²SCAN+rVV10": 4.55, "PBEsol": 4.56, "RPBE": 4.21}, {"member": "C", "note": "The guest's element is taken as diamond, which is not its standard state.", "r²SCAN": 5.53, "r²SCAN+rVV10": 5.63, "PBEsol": 5.58, "RPBE": 5.25}, {"member": "N", "note": "The guest's element is taken as N₂ gas.", "r²SCAN": 4.06, "r²SCAN+rVV10": 4.03, "PBEsol": 4.04, "RPBE": 4.22}, {"member": "O", "note": "The guest's element is taken as O₂ gas.", "r²SCAN": 1.51, "r²SCAN+rVV10": 1.5, "PBEsol": 1.62, "RPBE": 1.76}, {"member": "F", "note": "The guest's element is taken as F₂ gas.", "r²SCAN": 2.19, "r²SCAN+rVV10": 2.21, "PBEsol": 2.35, "RPBE": 2.36}, {"member": "P", "note": "The guest's element is taken as P₂ gas, which is not its standard state. In the lowest interstitial at least one of the host's atoms has left its own site, which may take a high barrier. The values assume that such an atom stays near, though it may go off altogether and leave the guest with a vacancy. By the quicker settings, the guest in the undisturbed crystal lies about 0.3 eV higher, and would have a higher solution energy, a stronger binding to vacancies and perhaps a lower barrier, by up to that much. That vacancy isn't a plain one: with the guest a host atom takes another element's site. Its own record lists a doubt.", "r²SCAN": 3.29, "r²SCAN+rVV10": 3.12, "PBEsol": 2.67, "RPBE": 3.23}, {"member": "S", "note": "The guest's element is taken as S₂ gas, which is not its standard state. In the lowest interstitial at least one of the host's atoms has left its own site, which may take a high barrier. The values assume that such an atom stays near, though it may go off altogether and leave the guest with a vacancy. That vacancy isn't a plain one: with the guest a host atom takes another element's site. Its own record lists a doubt.", "r²SCAN": 3.6, "r²SCAN+rVV10": 3.43, "PBEsol": 2.98, "RPBE": 3.56}, {"member": "Cl", "note": "The guest's element is taken as Cl₂ gas. That vacancy isn't a plain one: with the guest a host atom takes another element's site.", "r²SCAN": 4.94, "r²SCAN+rVV10": 4.81, "PBEsol": 4.64, "RPBE": 5.02}, {"member": "Ar", "note": "The guest's element is taken as Ar gas. That vacancy isn't a plain one: with the guest a host atom takes another element's site. Its own record lists a doubt.", "r²SCAN": 9.63, "r²SCAN+rVV10": 9.55, "PBEsol": 9.37, "RPBE": 9.62}, {"member": "Br", "note": "The guest's element is taken as Br₂ gas, which is not its standard state. That vacancy isn't a plain one: with the guest a host atom takes another element's site.", "r²SCAN": 5.6, "r²SCAN+rVV10": 5.44, "PBEsol": 5.08, "RPBE": 5.59}, {"member": "I", "note": "The guest's element is taken as I₂ gas, which is not its standard state. That vacancy isn't a plain one: with the guest a host atom takes another element's site. Its own record lists a doubt.", "r²SCAN": 6.59, "r²SCAN+rVV10": 6.38, "PBEsol": 5.82, "RPBE": 6.41}], "agreement": {"margin": 0.03, "all methods": {"on_each_member's_sign": {"agree": 13, "disagree": 0}, "on_each_pair's_order": {"agree": 73, "disagree": 3, "too_close_to_tell": 2}}, "r²SCAN+rVV10 against r²SCAN": {"on_each_member's_sign": {"agree": 13, "disagree": 0}, "on_each_pair's_order": {"agree": 75, "disagree": 1, "too_close_to_tell": 2}, "mean_difference": -0.05, "mean_absolute_difference_as_percent_of_the_mean_size": 2.1, "mean_absolute_difference_in_changes_between_members_as_percent_of_their_mean_size": 5.7}, "PBEsol against r²SCAN": {"on_each_member's_sign": {"agree": 13, "disagree": 0}, "on_each_pair's_order": {"agree": 75, "disagree": 2, "too_close_to_tell": 1}, "mean_difference": -0.235, "mean_absolute_difference_as_percent_of_the_mean_size": 6.3, "mean_absolute_difference_in_changes_between_members_as_percent_of_their_mean_size": 16.3}, "RPBE against r²SCAN": {"on_each_member's_sign": {"agree": 13, "disagree": 0}, "on_each_pair's_order": {"agree": 75, "disagree": 0, "too_close_to_tell": 3}, "mean_difference": -0.0492, "mean_absolute_difference_as_percent_of_the_mean_size": 3.2, "mean_absolute_difference_in_changes_between_members_as_percent_of_their_mean_size": 9.3}}}, {"quantity": "the static binding energy of an interstitial guest to the vacancy, positive where they attract, in eV", "methods_and_checks": ["Calculated in VASP, in an ideal crystal, at r²SCAN's structures, which began from learned potentials' searches. The other methods are single points. We found no sound measurement for this sort of guest and host, so these values are unchecked."], "members": [{"member": "H", "r²SCAN": 0.25, "r²SCAN+rVV10": 0.25, "PBEsol": 0.22, "RPBE": 0.25}, {"member": "He", "r²SCAN": 2.72, "r²SCAN+rVV10": 2.78, "PBEsol": 2.73, "RPBE": 2.74}, {"member": "B", "r²SCAN": 0.34, "r²SCAN+rVV10": 0.33, "PBEsol": 0.22, "RPBE": 0.29}, {"member": "C", "r²SCAN": 0.62, "r²SCAN+rVV10": 0.61, "PBEsol": 0.48, "RPBE": 0.55}, {"member": "N", "r²SCAN": 0.68, "r²SCAN+rVV10": 0.7, "PBEsol": 0.6, "RPBE": 0.65}, {"member": "O", "r²SCAN": 1.61, "r²SCAN+rVV10": 1.62, "PBEsol": 1.5, "RPBE": 1.54}, {"member": "F", "r²SCAN": 1.81, "r²SCAN+rVV10": 1.83, "PBEsol": 1.91, "RPBE": 1.82}, {"member": "P", "note": "In the lowest interstitial at least one of the host's atoms has left its own site, which may take a high barrier. The values assume that such an atom stays near, though it may go off altogether and leave the guest with a vacancy. By the quicker settings, the guest in the undisturbed crystal lies about 0.3 eV higher, and would have a higher solution energy, a stronger binding to vacancies and perhaps a lower barrier, by up to that much. That vacancy isn't a plain one: with the guest a host atom takes another element's site. Its own record lists a doubt.", "r²SCAN": 1.93, "r²SCAN+rVV10": 2.04, "PBEsol": 2.39, "RPBE": 2.03}, {"member": "S", "note": "In the lowest interstitial at least one of the host's atoms has left its own site, which may take a high barrier. The values assume that such an atom stays near, though it may go off altogether and leave the guest with a vacancy. That vacancy isn't a plain one: with the guest a host atom takes another element's site. Its own record lists a doubt.", "r²SCAN": 2.21, "r²SCAN+rVV10": 2.3, "PBEsol": 2.66, "RPBE": 2.29}, {"member": "Cl", "note": "That vacancy isn't a plain one: with the guest a host atom takes another element's site.", "r²SCAN": 2.62, "r²SCAN+rVV10": 2.72, "PBEsol": 3.04, "RPBE": 2.66}, {"member": "Ar", "note": "That vacancy isn't a plain one: with the guest a host atom takes another element's site. Its own record lists a doubt.", "r²SCAN": 2.97, "r²SCAN+rVV10": 3.07, "PBEsol": 3.34, "RPBE": 2.95}, {"member": "Br", "note": "That vacancy isn't a plain one: with the guest a host atom takes another element's site.", "r²SCAN": 2.52, "r²SCAN+rVV10": 2.61, "PBEsol": 2.93, "RPBE": 2.57}, {"member": "I", "note": "That vacancy isn't a plain one: with the guest a host atom takes another element's site. Its own record lists a doubt.", "r²SCAN": 2.41, "r²SCAN+rVV10": 2.5, "PBEsol": 2.8, "RPBE": 2.47}], "agreement": {"margin": 0.03, "all methods": {"on_each_member's_sign": {"agree": 13, "disagree": 0}, "on_each_pair's_order": {"agree": 74, "disagree": 3, "too_close_to_tell": 1}}, "r²SCAN+rVV10 against r²SCAN": {"on_each_member's_sign": {"agree": 13, "disagree": 0}, "on_each_pair's_order": {"agree": 78, "disagree": 0}, "mean_difference": 0.0515, "mean_absolute_difference_as_percent_of_the_mean_size": 3.1, "mean_absolute_difference_in_changes_between_members_as_percent_of_their_mean_size": 4.8}, "PBEsol against r²SCAN": {"on_each_member's_sign": {"agree": 13, "disagree": 0}, "on_each_pair's_order": {"agree": 74, "disagree": 3, "too_close_to_tell": 1}, "mean_difference": 0.164, "mean_absolute_difference_as_percent_of_the_mean_size": 13.6, "mean_absolute_difference_in_changes_between_members_as_percent_of_their_mean_size": 25.7}, "RPBE against r²SCAN": {"on_each_member's_sign": {"agree": 13, "disagree": 0}, "on_each_pair's_order": {"agree": 78, "disagree": 0}, "mean_difference": 0.00923, "mean_absolute_difference_as_percent_of_the_mean_size": 2.6, "mean_absolute_difference_in_changes_between_members_as_percent_of_their_mean_size": 5.9}}}]}